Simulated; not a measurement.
{"property": "the binding of an adsorbed atom to a step, and its effect on the step's energy", "crystal": "fcc Rh", "terrace": "(111)", "step": "the B step (close-packed, with a triangular microfacet)", "guest": "H", "series": ["Adsorbed atoms at the B step (close-packed, with a triangular microfacet) on Rh(111), by the guest", "H adsorbed at steps, by the surface and its step"], "method": "Plane-wave PAW DFT in VASP 6.6.1, in r²SCAN+rVV10, PBEsol and RPBE, with the datasets H and Rh (made for PBE), a cutoff of 400 eV and 0.3 eV of first-order Methfessel–Paxton smearing, from which the energies are extrapolated to none. In rVV10, b is 11.95. PBEsol relaxed the atoms, keeping their symmetry, until no force passed 0.017 eV/Å, with rough real-space projectors and 8 k-points in the whole zone. Each method's energy is a single point on that structure, stretched to the method's own bulk lattice, on 18 k-points in PBEsol and as dense a mesh in the others. The runs have no spin. There is no spin–orbit, zero-point or thermal term. No reconstruction was tried, though some real faces and edges have one. The slab is a (332) vicinal face of 81 atoms, about 5 layers thick with its lowest 39 atoms held, whose terraces are 12.3 Å wide. It has one guest in each 8.0 Å along the steps. All sites share that cell and k-mesh, and the single points have a dipole correction.", "definitions": "The guest was relaxed from 4 hollow, bridge and top sites in the terrace's middle, and from 7 at the step: the hollows beside its edge or its foot, which is the lower terrace's first bare row, and the edge's bridges and tops. Of those starts, 1 was stopped after at most 15 steps, while still moving and over 0.5 eV above the lowest at the same place. Starts that ended alike are listed once, and one that slid to a repeat of a terrace's site nearer to a step is left out, though it can lie lower. Up to three sites at each place, within 0.15 eV of its lowest, then had each method's single point. No vibrations were calculated, so some sites may be saddles. Sites under the surface, at kinks or in place of a host's atom weren't tried, and may lie lower. The binding is the lowest energy in the terrace's middle less the lowest at the step, so a positive one means that the guest gathers at steps. The ratio of occupancies is the Boltzmann factor of that alone, for dilute guests in equilibrium. The change in the step's energy is for moving one guest from the terraces to each 8.0 Å of step. Distances are PBEsol's, with the edge and the terrace's plane taken at the unrelaxed sites, and neighbours' coordinates are along the step, across it towards the lower terrace, and up from the terrace. A change in the work function is from the clean slab's, is converged only to about 0.04 eV, and is left out where a run's density hadn't settled enough for that.", "known_errors": "This method missed our check against 30 observations of whether a guest gathers at steps, which asked it to beat always guessing steps. The sign of r²SCAN+rVV10's binding was right in 27 of the 29 that it was run on, and PBEsol's and RPBE's in 28 of 30, exactly as many as by that guess. Every wrong sign was that of a binding within about 0.06 eV of zero, and r²SCAN+rVV10's for Fe in Pt compared unlike magnetic states. The test is weak: only two of the observed guests stay on terraces, several were seen as rows and not as single atoms, and it doesn't test the binding's size. Those counts are for our usual k-mesh. On a denser one, r²SCAN+rVV10's binding of S on Cu(100) goes from just under zero to 0.02 eV, which makes that sign wrong too. The cell's size is the largest numerical error that we found. In PBEsol tests of guests on Cu, Mo and Ru, terraces about 1.5 times as wide moved the binding by 0.01 to 0.12 eV, which is 5 to 40% of those over 0.1 eV. From five to seven layers, that of Cu in Mo ranged from 0.30 to 0.35 eV. From five to eight, that of In in Cu fell from 0.13 to 0.09 eV, though on a denser k-mesh only from 0.11 to 0.10. Denser meshes moved four guests' bindings by at most 0.02 eV (17%), but that of S on a thinner slab of Cu(100) from 0.03 to 0.06 eV. For 40 guests on Cu and Ag that we chose for their sensitivity to the mesh, one 1.4 times as dense each way as our usual one moved the bindings by a median of 0.03 eV and by at most 0.05 eV, and those over 0.1 eV by 4 to 30%. On Al, a mesh 1.7 times as dense each way as our usual one moved them by up to 0.05 eV, which took that of Ag from 0.25 to 0.20 eV (20%). Relaxing in each method moved those of In and O on Cu, which have no spin, by under 0.01 eV (5%). In r²SCAN+rVV10 it lowered that of Mo in Cu, whose moment differs between methods, by 0.03 eV (19%). Randomly moved starts found no lower site in four cases.", "binding_to_the_step_eV": {"r²SCAN+rVV10": 0.03, "PBEsol": 0.02, "RPBE": 0.03}, "agreement": "Its sign is too close to tell in at least one method, which is within 0.05 eV of zero.", "lowest_at_the_step": {"r²SCAN+rVV10": "site 3", "PBEsol": "site 3", "RPBE": "site 3"}, "check_of_the_k_mesh": "On the relaxations' mesh, which is about 1.5 times as coarse each way, PBEsol's binding changes by +12 meV (54%), and its energies relative to the terrace by up to 12 meV. The values' own mesh usually errs by much less.", "log10_of_the_ratio_of_the_best_step_site's_occupancy_to_the_best_terrace_site's": {"25 °C": {"r²SCAN+rVV10": 0.5, "PBEsol": 0.4, "RPBE": 0.5}, "200 °C": {"r²SCAN+rVV10": 0.3, "PBEsol": 0.2, "RPBE": 0.3}, "400 °C": {"r²SCAN+rVV10": 0.2, "PBEsol": 0.2, "RPBE": 0.2}}, "change_in_the_step's_energy_at_this_coverage_meV_per_ang": {"r²SCAN+rVV10": -4, "PBEsol": -3, "RPBE": -3}, "clean_step_energy_from_thicker_slabs_meV_per_ang": {"r²SCAN+rVV10": 191, "PBEsol": 195, "RPBE": 148}, "sites": [{"site": 1, "place": "on the terrace, in an fcc hollow", "nearest_atoms": "3 Rh of the terrace at 1.84 to 1.86 Å", "above_the_terrace's_plane_ang": 0.93, "energy_relative_to_the_lowest_on_the_terrace_eV": {"r²SCAN+rVV10": 0.0, "PBEsol": 0.0, "RPBE": 0.0}, "neighbours_from_the_guest_ang": ["Rh 1.36 0.77 -0.97", "Rh -1.36 0.77 -0.97", "Rh 0.00 -1.58 -0.97", "Rh 0.00 3.05 -1.00", "Rh 2.68 -1.57 -0.99", "Rh -2.68 -1.57 -0.99"]}, {"site": 2, "place": "on the terrace, in an hcp hollow", "nearest_atoms": "3 Rh of the terrace at 1.84 Å", "above_the_terrace's_plane_ang": 0.92, "energy_relative_to_the_lowest_on_the_terrace_eV": {"r²SCAN+rVV10": 0.03, "PBEsol": 0.02, "RPBE": 0.02}}, {"site": 3, "place": "at the step, in an fcc hollow", "nearest_atoms": "2 Rh of the edge at 1.84 Å and 1 Rh of the terrace at 1.87 Å", "beyond_the_edge_ang": -0.76, "above_the_edge_ang": 0.92, "energy_relative_to_the_lowest_on_the_terrace_eV": {"r²SCAN+rVV10": -0.03, "PBEsol": -0.02, "RPBE": -0.03}, "neighbours_from_the_guest_ang": ["Rh -1.38 0.67 -1.02", "Rh 1.38 0.67 -1.02", "Rh 0.00 -1.61 -0.97", "Rh -2.68 -1.60 -0.99", "Rh 2.68 -1.60 -0.99"]}, {"site": 4, "place": "at the step, in an hcp hollow", "nearest_atoms": "1 Rh of the edge at 1.84 Å and 2 Rh of the terrace at 1.85 Å", "beyond_the_edge_ang": -1.6, "above_the_edge_ang": 0.96, "energy_relative_to_the_lowest_on_the_terrace_eV": {"r²SCAN+rVV10": 0.09, "PBEsol": 0.08, "RPBE": 0.08}}, {"site": 5, "place": "at the step", "nearest_atoms": "2 Rh of the edge at 1.83 Å and 1 Rh of the foot at 1.87 Å", "beyond_the_edge_ang": 1.07, "above_the_edge_ang": -0.28, "energy_relative_to_the_lowest_on_the_terrace_eV": {"r²SCAN+rVV10": 0.1, "PBEsol": 0.11, "RPBE": 0.1}}, {"site": 6, "place": "at the step, in an fcc hollow", "nearest_atoms": "1 Rh of the foot at 1.83 Å and 2 Rh of the terrace at 1.85 Å", "beyond_the_edge_ang": 2.37, "above_the_edge_ang": -1.19, "energy_above_this_place's_lowest_in_the_relaxations_eV": {"PBEsol": 0.16}}, {"site": 7, "place": "at the step", "nearest_atoms": "1 Rh of the terrace at 1.88 Å, 2 Rh of the foot at 1.94 Å and 1 Rh of the edge at 2.00 Å", "beyond_the_edge_ang": 1.63, "above_the_edge_ang": -1.03, "energy_above_this_place's_lowest_in_the_relaxations_eV": {"PBEsol": 0.22}}], "clean_slab_in_PBEsol": {"work_function_eV": 5.08, "atom_of_the_terrace": {"neighbours_within_3.2_ang": 9, "filled_d_states'_centre_relative_to_the_Fermi_level_eV": -2.54}, "atom_of_the_foot": {"neighbours_within_3.2_ang": 11, "filled_d_states'_centre_relative_to_the_Fermi_level_eV": -2.91}, "atom_of_the_edge": {"neighbours_within_3.2_ang": 7, "filled_d_states'_centre_relative_to_the_Fermi_level_eV": -2.35}}, "bulk_lattices_ang": {"r²SCAN+rVV10": {"a": 3.795}, "PBEsol": {"a": 3.774}, "RPBE": {"a": 3.848}}, "doubts": ["This metal is nearly magnetic, and spin wasn't tried, so r²SCAN+rVV10's values may not be of its lowest state."], "run_times": ["r²SCAN+rVV10 fit of a bulk lattice, in VASP (1 atoms): 94 s on 16 vCPUs (AMD EPYC).", "PBEsol fit of a bulk lattice, in VASP (1 atoms): 28 s on 16 vCPUs (Intel Xeon).", "RPBE fit of a bulk lattice, in VASP (1 atoms): 28 s on 16 vCPUs (AMD EPYC).", "PBEsol relaxation of a slab, in VASP (27 atoms): 753 s on 16 vCPUs (AMD EPYC).", "PBEsol relaxation of a slab, in VASP, 10 runs (82 atoms): 591 to 6,086 s each on 32 vCPUs (AMD EPYC, Intel Xeon).", "PBEsol relaxation of a slab, in VASP, which ended unfinished, 4 runs (82 atoms): 1,125 to 1,428 s each on 32 vCPUs (AMD EPYC, Intel Xeon).", "PBEsol single point of a slab, in VASP, 7 runs (81 to 82 atoms): 611 to 1,203 s each on 32 vCPUs (AMD EPYC, Intel Xeon).", "r²SCAN+rVV10 single point of a slab, in VASP, 5 runs (82 atoms): 1,392 to 1,888 s each on 32 vCPUs (AMD EPYC).", "RPBE single point of a slab, in VASP, 5 runs (82 atoms): 705 to 1,580 s each on 32 vCPUs (AMD EPYC, Intel Xeon)."]}